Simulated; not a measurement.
{"formula": "K3NaHf2O6", "space_group": "C2/m", "property": "Bader charges", "method": {"name": "r²SCAN, with Bader's analysis of the density", "program": "our DFT code", "known_error": "In our tests on over 100 crystals, our DFT code's and VASP's mean charges of an element differed by 0.01 e in the median, and by about 0.3 e at most, in perchlorates, where our DFT code's match a calculation with all the electrons."}, "notes": ["A Bader charge is not an oxidation state: in a salt it's usually smaller, and in an alloy it also counts how the atoms share the space.", "Our own script averages the atoms' charges, and gives any maximum of the density on a bond between two like atoms of a non-metal or metalloid to those atoms.", "The values leave out spin–orbit coupling.", "The remaining notes are on the crystal's structure and ground state.", "The gap in r²SCAN is typically 20 to 30% too narrow, by our tests."], "structure": {"cell": {"a": 5.687, "b": 9.85, "c": 6.431, "beta": 107.1}, "sites": [["K", "2a", 0, 0, 0], ["K", "4g", 0, 0.3439, 0], ["Na", "2d", 0, 0.5, 0.5], ["Hf", "4h", 0, 0.1671, 0.5], ["O", "4i", 0.1871, 0, 0.6826], ["O", "8j", 0.2493, 0.1884, 0.3136]], "relaxed_in": "r²SCAN", "starting_structure": "a guess, made by putting other elements into another crystal's structure, and relaxing or resizing it with learned potentials"}, "values": {"mean_charges_e": {"K": 0.82, "Na": 0.86, "Hf": 2.65, "O": -1.43}, "mean_basin_volumes_Å3": {"K": 17.3, "Na": 7.9, "Hf": 10.3, "O": 15.3}}, "ground_state": {"method": "r²SCAN", "program": "our DFT code", "energy_above_hull_meV_per_atom": 0, "magnetic_order": "none"}, "run_times": {"this_property": ["Our DFT code, r²SCAN single point with Bader charges (12 atoms, 245 k-points): 30 s on 4 vCPUs (Intel Xeon)."]}}